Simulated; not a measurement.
{"property": "nucleation of a metal on a surface: a small cluster, flat against heaped", "metal": "In", "atoms": 3, "substrate": "TiN(111), with a full layer of F in the places of the next N", "series": ["In clusters on TiN(111), with a full layer of F in the places of the next N, by the number of atoms", "Clusters of 3 atoms on TiN(111), with a full layer of F in the places of the next N, by the metal", "Clusters of 3 In atoms, by the substrate"], "slab": "The slab was cut from the bulk crystal, with 7 atomic layers, of which 4 are Ti. The lowest 3 are held at the bulk's places. A held layer of O covers its back. Its cell has 108 atoms. The full, ordered layer is an idealised ending.", "method": "Plane-wave PAW DFT, with a dipole correction, a 3×3 k-mesh and 0.15 eV of Gaussian smearing, from which the energies are extrapolated to none. r²SCAN+rVV10 (cutoff 570 eV) chose the structures. RPBE (510 eV) and PBEsol (510 eV) relaxed those again wherever they give a value, with no wider search. All are on r²SCAN+rVV10's lattice. In the DFT code each final energy had a search for lower electronic states with collinear spins, which doesn't try every magnetic order. There is no spin–orbit, zero-point or thermal term, and no vibrations were calculated. The free atom is in each method's lowest state, which needn't be the real atom's.", "search": "The learned potentials PET-MAD-S v1.6.0 and PET-OMat-S v1.0.0 (with D3) and a third one relaxed 370 random, grown and altered starts, and any that split or came within 4.3 Å of its periodic image was dropped. r²SCAN+rVV10 at 450 eV on a 2×2 k-mesh shifted off Γ began to relax 16 of their low structures, and went on with 8, of which 4 had the full settings. A potential also chose some of the relaxations' steps, but every structure here ends on DFT's own forces (at most 0.06 eV/Å, or 0.08 in the other relaxed methods).", "definitions": "A cluster is heaped if an atom sits on top of others, or stands over 1.2 Å above one and clearly further from the slab, so an upright one counts. Any other is called flat, and can be tilted, puckered or even three-dimensional. Either may be a saddle. One under which a bond of the slab has parted counts apart, as reacted. Reactions, alloying and defects weren't searched for. But for their difference, the energies are of the lower of flat and heaped, and a positive binding is a gain.", "known_errors": "This method missed our own marks against measurements. In r²SCAN+rVV10, dimers' binding on metals had a median error of 47% (0.09 eV; always guessing the measured median gives 34%), too strong in 6 of 14, with the right sign in 10 of 11 changes over 0.1 eV. Lone atoms' binding, nearly all on metals, had a median error of 26% (0.53 eV; always guessing the measured median gives 15%), too strong in 21 of 26, with the right sign in 48 of 62 changes over 0.1 eV. Whether the flat cluster of six is the lower gave the observed wetting in 50 of 59 pairs, and wrongly said 'wets' in 9 and 'does not wet' in 0, while guessing that metals alone are wetted gets 50. No nitride, silica or passivated face was among these. A search of twice the effort from another seed, on 25 random pairs of this sort, ended over 0.1 eV lower for 8 of 129 structures and as much higher for 1 (by at most 1.2 eV, or 11% of that one's binding against free atoms). It found 6 forms that the first hadn't, and missed 3. With a denser mesh (and a metal one layer thicker) or a wider sheet, the binding per atom of 12 clusters of four against free atoms moved by at most 0.09 eV (2%). Heaped less flat moved by at most 0.11 eV (10% of its mean size), but for one case whose new search missed the lowest heap, by 2.0 eV.", "doubts": ["Some of these results are doubtful; see the notes after them."], "energies_eV": {"heaped less flat, for the whole cluster (positive if flat is lower)": {"r²SCAN+rVV10": 0.08, "PBEsol": -0.02}, "binding per atom, against lone adatoms": {"r²SCAN+rVV10": 0.32, "PBEsol": 0.27}, "binding of the last atom, against a lone adatom": {"r²SCAN+rVV10": 0.64, "PBEsol": 0.66}, "binding per atom, against free atoms": {"r²SCAN+rVV10": 1.23, "PBEsol": 1.19}}, "agreement_on_the_sign": {"heaped less flat, for the whole cluster (positive if flat is lower)": "too close to tell, as a value is within 0.05 eV of zero", "binding per atom, against lone adatoms": "all 2 methods agree"}, "changes_of_form": ["In RPBE the flat cluster came too near its periodic image."], "structures_in_r²SCAN+rVV10": {"surface_cell_ang": [[10.35, 0.0], [-5.17, 8.96]], "flat": {"shape": "a line", "raised_atoms": 0, "distances_between_neighbours_ang": [3.11, 3.12], "each_atom's_nearest_in_the_slab_ang": ["F 2.62", "F 2.56", "F 2.61"], "heights_over_the_clean_slab's_highest_atom_but_H_ang": [2.57, 2.54, 2.58], "largest_move_of_a_slab_atom_but_H_ang": 0.08, "bader_charge_e": 0.83, "atoms'_Hirshfeld_moments_muB": [0.0, 0.0, 0.0], "moment_of_the_cell_muB": 0.0, "work_function_eV": 2.92, "binding_within_the_cluster_lifted_off_and_frozen_eV": 2.71, "binding_of_that_frozen_cluster_to_the_slab_eV": 0.97, "distance_to_its_periodic_image_ang": 5.8, "atoms_from_its_middle_ang": ["In 0.04 3.11 0.01", "In -0.05 0.00 -0.02", "In 0.02 -3.11 0.01"], "nearest_slab_atoms_ang": ["F -0.74 0.00 -2.49", "F -0.74 -2.98 -2.48", "F -0.74 2.98 -2.48", "F 1.82 4.47 -2.53", "F 1.82 -4.47 -2.53"]}, "heaped": {"shape": "planar", "raised_atoms": 1, "distances_between_neighbours_ang": [2.92, 2.94, 3.45], "each_atom's_nearest_in_the_slab_ang": ["F 2.95", "F 3.13, F 3.29", "F 5.28"], "heights_over_the_clean_slab's_highest_atom_but_H_ang": [2.79, 2.84, 5.17], "largest_move_of_a_slab_atom_but_H_ang": 0.05, "bader_charge_e": 0.35, "atoms'_Hirshfeld_moments_muB": [0.8, 0.8, 1.0], "moment_of_the_cell_muB": 2.8, "work_function_eV": 3.78, "binding_within_the_cluster_lifted_off_and_frozen_eV": 3.16, "binding_of_that_frozen_cluster_to_the_slab_eV": 0.45, "distance_to_its_periodic_image_ang": 7.0, "atoms_from_its_middle_ang": ["In 1.12 1.30 -0.81", "In -1.21 -1.24 -0.76", "In 0.08 -0.06 1.57"], "nearest_slab_atoms_ang": ["F 0.06 1.16 -3.56", "F 0.07 -1.78 -3.57", "F -2.52 -0.31 -3.63"]}}, "lone_adatom": {"binding_against_the_free_atom_eV": {"r²SCAN+rVV10": 0.91, "RPBE": 0.74, "PBEsol": 0.92}, "in_r²SCAN+rVV10": {"each_atom's_nearest_in_the_slab_ang": ["F 2.47, F 2.47, F 2.47"], "heights_over_the_clean_slab's_highest_atom_but_H_ang": [1.98], "largest_move_of_a_slab_atom_but_H_ang": 0.2, "bader_charge_e": 0.88, "atoms'_Hirshfeld_moments_muB": [0.0], "moment_of_the_cell_muB": 0.0, "work_function_eV": 2.81}}, "free_atom's_unpaired_electrons": {"r²SCAN+rVV10": 1.0, "RPBE": 1.0, "PBEsol": 1.0}, "clean_slab_in_r²SCAN+rVV10": {"work_function_eV": 4.28}, "other_runs": "Those of the lone adatom, the clean slab and the other references are in this pair's record of two atoms, and each smaller cluster's in its own.", "notes_on_the_results": {"doubts": ["With 3 In a learned potential gave a lower structure that came too near its periodic image, such as an endless chain, so a larger cell may hold a lower and longer shape."]}, "run_times": ["relaxations with a learned potential, and not DFT, 4 runs (111 atoms): 1 to 19 s each on one shared H100.", "search for a cluster's structures on the learned potential PET-MAD-S v1.6.0 (111 atoms): 711 s on 8 vCPUs (AMD EPYC).", "search for a cluster's structures on the learned potential PET-OMat-S v1.0.0 (111 atoms): 516 s on 8 vCPUs (AMD EPYC).", "r²SCAN+rVV10 points of a first look at a cluster, in the DFT code, 5 runs (111 atoms): 11 to 18 s each on one H100.", "r²SCAN+rVV10 points of a first look at a cluster (first steps chosen on PET-OMat-S v1.0.0, corrected to them), in the DFT code, 6 runs (111 atoms): 17 to 19 s each on one H100.", "r²SCAN+rVV10 points of a first look at a cluster (first steps chosen on PET-MAD-S v1.6.0, corrected to them), in the DFT code, 5 runs (111 atoms): 19 to 49 s each on one H100.", "r²SCAN+rVV10 points that relax a cluster (first steps chosen on PET-MAD-S v1.6.0, corrected to them), in the DFT code (111 atoms): 20 s on one H100.", "r²SCAN+rVV10 points that relax a cluster (first steps chosen on PET-OMat-S v1.0.0, corrected to them), in the DFT code (111 atoms): 58 s on one H100.", "r²SCAN+rVV10 points that relax a cluster, in the DFT code (111 atoms): 14 s on one H100.", "r²SCAN+rVV10 points that relax a cluster, with the search for lower states (first steps chosen on PET-OMat-S v1.0.0, corrected to them), in the DFT code, 3 runs (111 atoms): 142 to 303 s each on one H100.", "r²SCAN+rVV10 points that relax a cluster, with the search for lower states (first steps chosen on PET-MAD-S v1.6.0, corrected to them), in the DFT code (111 atoms): 277 s on one H100.", "RPBE points that relax a cluster, with the search for lower states (first steps chosen on PET-OMat-S v1.0.0, corrected to them), in the DFT code, 2 runs (111 atoms): 71 to 90 s each on one H100.", "PBEsol points that relax a cluster, with the search for lower states (first steps chosen on PET-OMat-S v1.0.0, corrected to them), in the DFT code, 2 runs (111 atoms): 31 to 55 s each on one H100.", "r²SCAN+rVV10 single points of a cluster lifted off its slab, with the search for lower states, in the DFT code, 2 runs (3 atoms): 14 s each on one H100."]}